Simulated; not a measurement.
{"material": "amorphous Si₇₀Al₃₀ oxide", "family": "silicate, aluminate and oxynitride glasses", "design": {"Al": 30, "Mg": 0, "Sr": 0, "La": 0, "Y": 0, "Sc": 0, "Ta": 0, "Ti": 0, "nitrogen": 0}, "nominal_atomic_percent": {"Si": 24.56, "Al": 10.53, "O": 64.91}, "method": "One small cell of this glass, which a learned potential quenched from the melt. r²SCAN in the DFT code relaxed the atoms without spin, in a cell whose volume the potential had set, and HSE06 was run on the result. A gap lies between a cell's highest filled and lowest empty levels at Γ, so tail and defect states count. The formation energy is from the elements' crystals and O₂ and N₂ molecules, with no correction. The quench is many orders of magnitude faster than any real melt's, and the glass has no hydrogen or pores, so a deposited film may be denser or lighter. This composition may crystallise or unmix when it is really melted.", "check_against_measurements": "None of these values has been checked against measurements.", "atoms_in_the_cell": {"Al": 8, "O": 50, "Si": 19}, "shows_crystalline_order": false, "formation_energy_ev_per_atom": -2.916, "r2scan_gap_ev": 4.884, "hse06_gap_ev": 6.006, "relaxation": {"converged": true, "steps": 7, "energy_change_ev": -0.099, "largest_force_left_ev_per_angstrom": 0.013}, "structure_from_the_learned_potential": {"cubic_cell_side_angstrom": 10.343, "positions_angstrom": {"Al": [[9.76, 4.516, 10.202], [7.92, 7.406, 5.027], [0.729, 2.975, 3.38], [1.933, 5.788, 6.379], [1.167, 0.662, 7.023], [3.502, 2.038, 2.778], [8.736, 2.017, 8.11], [2.597, 5.731, 3.376]], "O": [[2.89, 0.938, 6.905], [3.084, 9.591, 4.001], [9.201, 9.856, 9.501], [10.076, 3.073, 1.917], [1.967, 4.164, 3.446], [0.703, 8.181, 0.012], [8.546, 3.56, 6.898], [4.429, 2.538, 4.204], [1.813, 6.276, 8.071], [8.309, 8.312, 1.136], [6.74, 10.157, 0.029], [9.432, 5.208, 8.651], [3.821, 4.814, 8.907], [1.038, 1.575, 0.308], [4.228, 6.088, 3.026], [1.344, 6.856, 2.381], [1.366, 4.303, 10.053], [7.538, 6.873, 9.371], [9.276, 2.764, 9.848], [0.197, 2.186, 7.379], [3.623, 5.239, 6.301], [1.756, 6.737, 4.775], [6.458, 9.828, 7.722], [8.565, 0.761, 6.858], [1.061, 9.761, 8.195], [7.107, 1.88, 8.75], [2.773, 2.507, 8.96], [5.19, 8.482, 2.754], [8.93, 5.65, 0.908], [3.132, 2.924, 1.289], [0.688, 9.081, 3.371], [0.672, 4.633, 6.324], [2.686, 6.501, 0.231], [6.483, 3.787, 5.37], [4.309, 0.612, 2.198], [6.625, 6.703, 4.138], [2.888, 8.824, 1.471], [4.705, 0.874, 8.973], [7.986, 6.144, 6.604], [7.563, 9.022, 5.499], [9.65, 7.769, 8.019], [0.868, 0.143, 5.436], [10.016, 2.832, 4.738], [4.595, 2.863, 7.009], [8.951, 0.674, 1.341], [6.431, 6.511, 1.497], [6.216, 1.098, 5.647], [9.492, 7.135, 4.294], [1.77, 1.418, 3.302], [6.091, 4.846, 7.63]], "Si": [[7.278, 4.579, 6.558], [5.452, 2.488, 5.408], [6.292, 0.522, 8.968], [4.498, 4.566, 7.453], [8.255, 9.794, 0.484], [7.8, 6.796, 0.679], [0.599, 7.518, 3.796], [10.135, 3.331, 6.237], [3.938, 9.462, 2.581], [3.738, 1.68, 7.994], [2.141, 2.761, 0.064], [2.405, 5.521, 9.339], [1.888, 7.681, 0.984], [8.657, 6.525, 8.223], [5.626, 6.902, 2.887], [0.049, 8.862, 8.992], [7.26, 10.324, 6.37], [1.596, 10.271, 4.066], [9.862, 1.913, 0.818]]}}, "structure_relaxed_by_dft": {"cubic_cell_side_angstrom": 10.343, "positions_angstrom": {"Al": [[9.744, 4.51, 10.218], [7.921, 7.435, 4.976], [0.719, 2.983, 3.391], [1.93, 5.812, 6.389], [1.154, 0.667, 7.009], [3.505, 2.029, 2.787], [8.727, 2.02, 8.088], [2.6, 5.738, 3.384]], "O": [[2.874, 0.973, 6.878], [3.092, 9.602, 3.977], [9.156, 9.789, 9.492], [10.082, 3.072, 1.907], [1.945, 4.184, 3.489], [0.707, 8.164, 10.333], [8.535, 3.565, 6.902], [4.424, 2.517, 4.231], [1.828, 6.293, 8.082], [8.289, 8.314, 1.182], [6.725, 10.144, 0.04], [9.432, 5.219, 8.668], [3.815, 4.797, 8.921], [1.028, 1.565, 0.302], [4.222, 6.111, 3.024], [1.336, 6.852, 2.385], [1.365, 4.291, 10.039], [7.583, 6.924, 9.374], [9.27, 2.77, 9.849], [0.202, 2.218, 7.375], [3.61, 5.223, 6.318], [1.766, 6.757, 4.778], [6.525, 9.793, 7.737], [8.611, 0.749, 6.858], [1.052, 9.789, 8.215], [7.113, 1.855, 8.74], [2.783, 2.471, 8.981], [5.217, 8.505, 2.736], [8.935, 5.665, 0.914], [3.094, 2.934, 1.319], [0.687, 9.089, 3.354], [0.658, 4.668, 6.304], [2.683, 6.475, 0.253], [6.463, 3.798, 5.396], [4.297, 0.621, 2.15], [6.631, 6.712, 4.103], [2.901, 8.809, 1.459], [4.718, 0.835, 8.927], [7.982, 6.14, 6.618], [7.589, 9.036, 5.474], [9.683, 7.764, 7.972], [0.862, 0.104, 5.433], [10.01, 2.828, 4.752], [4.599, 2.861, 7.029], [8.945, 0.67, 1.319], [6.418, 6.502, 1.475], [6.232, 1.102, 5.696], [9.504, 7.126, 4.29], [1.767, 1.426, 3.315], [6.074, 4.861, 7.656]], "Si": [[7.256, 4.583, 6.582], [5.46, 2.479, 5.421], [6.301, 0.491, 8.966], [4.485, 4.551, 7.469], [8.235, 9.777, 0.487], [7.8, 6.803, 0.684], [0.605, 7.533, 3.795], [10.136, 3.359, 6.237], [3.946, 9.475, 2.564], [3.736, 1.659, 7.985], [2.137, 2.745, 0.078], [2.405, 5.513, 9.338], [1.887, 7.678, 0.982], [8.671, 6.535, 8.219], [5.618, 6.92, 2.861], [0.047, 8.859, 8.98], [7.291, 10.315, 6.386], [1.605, 10.267, 4.066], [9.855, 1.91, 0.811]]}}, "run_times": ["a learned potential's quench at 7 K/ps in LAMMPS, 4 melts to a run, 4 runs (399 atoms): 3,683 to 3,754 s each on 4 vCPUs (AMD EPYC).", "a learned potential's quench of 6 small cells in LAMMPS (80 atoms): 181 s on 4 vCPUs (AMD EPYC).", "r²SCAN relaxation, 6 runs (77 to 80 atoms): 15 to 82 s each on 16 vCPUs (AMD EPYC, Intel Xeon).", "r²SCAN single point, 6 runs (77 to 80 atoms): 7 to 23 s each on 16 vCPUs (Intel Xeon).", "HSE06 single point, 6 runs (77 to 80 atoms): 16 to 37 s each on 16 vCPUs (Intel Xeon)."]}